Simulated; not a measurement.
{"formula": "LaSAt", "space_group": "R-3m", "property": "orbital make-up of the electronic states", "method": {"name": "r²SCAN+rVV10, with Löwdin's projections of the states", "program": "our DFT code", "known_error": "In our tests on 61 crystals, our DFT code and VASP agreed within 0.05 eV on a centre and 1 point on a share nine times in ten, but another choice of orbitals often changes a share by 10 to 60% of itself, and typically moves a centre by 0.1 eV, or by 0.3 for an early metal's d and 0.7 for a metal's p."}, "notes": ["Our DFT code projects the states on free atoms' orbitals, made orthogonal by Löwdin's method, and our own script averages over energy, so counts and shares are approximate.", "A shell's centre is the mean energy of the middle 80% of its filled states, over all its element's atoms, and its marks are the means around their 10% and 90% points. Its count includes its share of the bonds, so a formally empty shell has one too.", "Energies are from the valence-band top, and states are counted down to −12 eV, or −17 for La 5d, S 3p and At 6p. A shell may have gaps between its marks, so its centre is a mean and needn't be a level. Weight in a distant band can pull a mark far out, and the centre too.", "The shares of the highest filled and the lowest empty state are means over any states that are degenerate with them. Those within 0.3 eV can differ, since a flatter band nearby can outweigh that state.", "The rest of the states lies in shells that aren't named, such as most elements' outer s, or in no orbital, as between the atoms. Most metals' empty p shells aren't projected on, so their neighbours' counts and shares take in part of that weight.", "The d shell of La is wide enough to take in part of the neighbours' states, so its weight in the filled states can be too high.", "The f shell of La is empty in the free atom, so its count is mixed in from other states, and its weight in the filled states depends much on the projection.", "r²SCAN puts the empty f levels of La too low, so their share of the lowest empty states can be too high.", "These states are calculated without spin–orbit coupling, which would split At 6p.", "The remaining notes are on the crystal's structure and ground state.", "Nearly all the compounds of At from which the hull is built are copies of like elements' compounds, so a missing competing phase is likelier than usual.", "Spin–orbit coupling, left out unless a result names it, is strong in At. In our r²SCAN tests it raised four astatides' formation energies by 0.2 eV per At atom, lowered KAtF₄'s by as much, and narrowed the astatides' gaps by up to 0.9 eV.", "The gap in r²SCAN+rVV10 is typically 20 to 30% too narrow, by our tests.", "With spin–orbit coupling a gap in r²SCAN+rVV10 is usually too narrow, so it needn't be nearer the real one than the gap without."], "values": {"filled_shells": {"La 5d": {"electrons_per_atom": 1.7, "centre_eV": null, "lower_mark_eV": null, "upper_mark_eV": -0.9}, "La 4f": {"electrons_per_atom": 0.2, "centre_eV": -1.24, "lower_mark_eV": -3.7, "upper_mark_eV": -0.5}, "S 3p": {"electrons_per_atom": 4.7, "centre_eV": -1.95, "lower_mark_eV": -3.0, "upper_mark_eV": -0.7}, "At 6p": {"electrons_per_atom": 5.3, "centre_eV": -1.32, "lower_mark_eV": -2.5, "upper_mark_eV": -0.6}}, "shares_within_0.3_eV_of_the_valence_band_top_percent": {"At 6p": 51, "S 3p": 40, "La 5d": 4, "La 4f": 4, "the rest": 2}, "shares_within_0.3_eV_of_the_conduction_band_bottom_percent": {"La 5d": 60, "La 4f": 28, "S 3p": 3, "At 6p": 3, "the rest": 6}, "shares_of_the_highest_filled_state_percent": {"At 6p": 47, "S 3p": 43, "La 4f": 5, "La 5d": 4, "the rest": 2}, "shares_of_the_lowest_empty_state_percent": {"La 5d": 69, "La 4f": 19, "At 6p": 4, "S 3p": 3, "the rest": 5}}, "structure": {"cell": {"a": 4.731, "c": 33.71}, "sites": [["La", "6c", 0, 0, 0.1127], ["S", "6c", 0, 0, 0.1983], ["At", "6c", 0, 0, 0.3828]], "relaxed_in": "r²SCAN+rVV10", "starting_structure": "a guess, made by putting other elements into another crystal's structure, with its cell estimated from like compounds, by learned potentials and a fit to DFT's volumes"}, "ground_state": {"method": "r²SCAN+rVV10", "program": "our DFT code", "energy_above_hull_meV_per_atom": 0, "magnetic_order": "none"}, "notes_on_the_results": {"notes": ["Part of La 5d lies far down, among the s bands, which pull its lower mark down to −10.8 eV, and can pull its centre too, which comes out at −2.85 eV, so neither is given as a value."]}, "run_times": {"this_property": ["Our DFT code, r²SCAN+rVV10 single point with density of states (6 atoms, 6×6×6 k-mesh, 14×14×14 k-mesh for the density of states): 40 s on 16 vCPUs (Intel Xeon)."]}}